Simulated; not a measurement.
{"material": "C2/c LaNbO₄(22-1) on P4₂/nmc Zn₃P₂(101)", "family": "junctions of semiconductors and insulators", "design": {"substrate": "Zn3P2", "film": "LaNbO4", "fit": 1}, "method": "One abrupt interface between two stoichiometric slabs in vacuum, at 0 K, with the film strained to the substrate. Indices are on the axes of each space group's standard setting. Each crystal was relaxed beforehand in r²SCAN+rVV10 in VASP. The learned potential PET-MAD ranked its faces and endings, and with D3 chose the arrangement, and but for magnetic metals and some other magnets set the film's thinning and inner displacements and each slab's far face, which DFT holds as they are. r²SCAN+rVV10 in our DFT code (PAW, 480 eV, dipole correction) relaxed up to 6 Å on each side of the interface, and the same atoms of each slab alone, for up to three pairs of endings. The values are those of the pair with the highest work of separation less the cost of its two cuts, which is the potential's less what the bare slabs gain in DFT. Band edges are those of the unstrained bulk crystals in HSE06, plus any spin–orbit shift from r²SCAN in VASP, lined up by the atoms' potentials in each slab's middle, and followed to the interface along any field there.", "check_against_measurements": {"summary": "The valence offsets were compared with published measurements on 103 pairs, whatever face was measured, and the conduction offsets on 40, many of them derived from measured gaps. They were 0.91 and 0.93 eV off (root mean square). Half of the valence offsets were within 0.38 eV, but 19 missed by over 1 eV, and the worst by 3.9 eV. Sorted afterwards, those with a face that is said to be made neutral by a partly filled plane, or with a warning of a field, did no better than predicting no change, and those with a gap of over 6 eV were about 1.2 eV off. The work and the dipole are unchecked. About a fifth of the library was added after this comparison: most of its magnets, ordered alloys and semimetals, every crystal of over 24 atoms, and those with Pr, Nd or a noble gas.", "properties": {"valence offset": {"bar": "missed, with a mean error in a change of 0.92 eV, against a bar of 0.35 and 1.76 for predicting no change", "least_change_taken_as_resolved": "0.95 eV"}, "conduction offset": {"bar": "missed, with a mean error in a change of 0.70 eV, against a bar of 0.35 and 1.42 for predicting no change", "least_change_taken_as_resolved": "0.95 eV"}}}, "known_limit": "Our DFT code often warns that a k-mesh, which is shifted off Γ, lacks the crystal's symmetry. For 107 bulk crystals with that warning, the HSE06 gaps were within 0.1 eV of VASP's. Its effect on the slabs is untested.", "warnings": ["Only those faces of Zn₃P₂ that have small cells were tried, so it may have one of lower energy.", "Nothing tests how far the two crystals would react in time, or whether this interface could be grown. Other faces, endings or oxygen contents can give very different values."], "caution": "Some of these results are doubtful; see the notes after them.", "substrate": {"formula": "Zn3P2", "space_group": "P4_2/nmc", "lattice_lengths_A": [7.996, 7.996, 11.306], "face": "(101)", "cells_in_the_ending": 1, "outer_planes_before_relaxing": "Zn₃, Zn₄ at 0.4 Å, P₈ at 1.0 Å, Zn₅ at 1.9 Å", "on_the_relaxed_bare_face": "each element's outermost atom lies at a depth of 0.0 Å for Zn and 0.4 Å for P", "hse06_gap_eV": 1.17, "r2scan_rvv10_gap_without_spin_orbit_coupling_eV": 0.67, "spin_orbit_coupling_included": true, "bare_ionisation_energy_eV": 4.78, "bare_electron_affinity_eV": 3.61}, "film": {"formula": "LaNbO4", "space_group": "C2/c", "lattice_lengths_A": [7.321, 11.467, 5.193], "face": "(22-1)", "cells_in_the_ending": 1, "outer_planes_before_relaxing": "O, O₃ at 1.1 Å, La₂Nb₂ at 1.7 Å, O₃ at 2.3 Å (the cut goes through a plane of O₂, and leaves it partly filled, with O)", "on_the_relaxed_bare_face": "each element's outermost atom lies at a depth of 0.0 Å for O, 1.6 Å for Nb and 1.7 Å for La", "note": "The lattice lengths are the unstrained crystal's, and the bare levels the strained film's.", "hse06_gap_eV": 5.26, "r2scan_rvv10_gap_without_spin_orbit_coupling_eV": 4.21, "spin_orbit_coupling_included": true, "bare_ionisation_energy_eV": 7.64, "bare_electron_affinity_eV": 2.38}, "fit": "2 cells of LaNbO₄(22-1) on 1 of Zn₃P₂(101), with [102] along [010], in 110.7 Å² and 304 atoms; the film is strained by +3.5% and −0.2% in the plane and −1.1% along its normal", "values": {"valence_offset_eV": -3.67, "conduction_offset_eV": 0.42, "work_of_separation_J_per_m2": 0.86, "shortest_distance_across_A": 2.07, "interface_dipole_eV": -0.81, "alignment": "straddling (type I), with the lower conduction edge in Zn₃P₂ and the higher valence edge in Zn₃P₂"}, "standard_errors": {}, "definitions": {"valence_offset_eV": "The film's valence edge less the substrate's.", "conduction_offset_eV": "The film's conduction edge less the substrate's.", "work_of_separation_J_per_m2": "The energy to part the interface into two relaxed slabs, with the film still strained.", "shortest_distance_across_A": "The shortest distance between an atom of the substrate and one of the film.", "interface_dipole_eV": "How far joining raises the film's levels against the substrate's, from where a common vacuum level puts them."}, "search": ["the learned potential PET-MAD, with D3's dispersion, relaxed 32 placings of 2 pairs of endings, and has a work of separation of 0.90 J/m² for this one", "Zn₃P₂ ends, before relaxing and in one cell of its face, in Zn₃, Zn₄ at 0.4 Å, P₈ at 1.0 Å, Zn₅ at 1.9 Å", "LaNbO₄ ends, before relaxing and in one cell of its face, in O, O₃ at 1.1 Å, La₂Nb₂ at 1.7 Å, O₃ at 2.3 Å (the cut goes through a plane of O₂, and leaves it partly filled, with O)"], "other_endings": ["in the same DFT with Zn₃P₂ ending in Zn₅, P₈ at 1.0 Å, Zn₄ at 1.6 Å, Zn₃ at 1.9 Å, which ranks 0.05 J/m² behind: valence offset −3.90 eV, conduction offset +0.19 eV, dipole −0.81 eV and work of separation 0.83 J/m², with a bare ionisation energy of 4.55 eV for Zn₃P₂ and O–Zn nearest across (its joined cell's furthest atom, of Zn, moved 0.66 Å)"], "bonding": "shortest distance across 2.07 Å (O–Zn, the film's atom first); contacts within 1.17 times their covalent radii and 0.7 Å of both atoms' shortest: O–Zn 6.3 per nm² at 2.07–2.12 Å, La–P 5.4 per nm² at 3.37–3.64 Å", "structure": {"cell_A": [[7.996, 0.0, 0.0], [0.0, 13.848, 0.0], [0.0, 0.0, 57.6]], "symbols": "Zn Zn Zn Zn Zn Zn Zn P P P P P P P P Zn Zn Zn Zn Zn Zn Zn Zn Zn Zn P P P P P P P P Zn Zn Zn Zn Zn Zn Zn Zn Zn Zn Zn Zn Zn Zn P P P P P P P P Zn Zn Zn Zn Zn Zn Zn Zn Zn Zn P P P P P P P P Zn Zn Zn Zn Zn Zn Zn Zn Zn Zn Zn Zn Zn Zn P P P P P P P P Zn Zn Zn Zn Zn Zn Zn Zn Zn Zn P P P P P P P P Zn Zn Zn Zn Zn Zn Zn Zn Zn Zn Zn Zn Zn Zn P P P P P P P P Zn Zn Zn Zn Zn Zn Zn Zn Zn Zn P P P P P P P P Zn Zn Zn Zn Zn Zn Zn O O O O Nb La La Nb O O O O O O O O Nb La La Nb O O O O O O O O Nb La La Nb O O O O O O O O Nb La La Nb O O O O O O O O Nb La La Nb O O O O O O O O Nb La La Nb O O O O O O O O Nb La La Nb O O O O O O O O Nb La La Nb O O O O O O O O Nb La La Nb O O O O O O O O Nb La La Nb O O O O O O O O Nb La La Nb O O O O O O O O Nb La La Nb O O O O", "substrate_atoms": 160, "positions_from_the_learned_potential_A": [[3.99, 0.08, 7.03], [2.08, 3.5, 7.24], [5.92, 3.5, 7.26], [5.96, 10.29, 7.39], [2.04, 10.29, 7.4], [7.99, 7.03, 7.37], [3.99, 6.86, 7.44], [7.99, 9.31, 7.59], [1.93, 5.78, 7.57], [2.08, 12.67, 7.51], [5.91, 12.67, 7.5], [6.05, 5.79, 7.58], [7.99, 2.3, 7.43], [4.0, 9.17, 7.61], [4.0, 2.3, 7.45], [7.99, 12.01, 8.57], [0.01, 4.31, 8.7], [6.54, 0.8, 8.66], [1.45, 0.81, 8.66], [4.0, 11.92, 8.78], [7.99, 9.01, 9.92], [4.0, 2.48, 9.82], [5.74, 5.92, 9.94], [2.25, 5.92, 9.94], [4.0, 8.91, 9.96], [7.99, 4.65, 10.94], [3.99, 4.6, 10.85], [8.0, 11.59, 10.88], [2.04, 1.19, 10.91], [1.96, 8.09, 10.94], [6.03, 8.09, 10.94], [5.96, 1.19, 10.91], [4.0, 11.5, 11.03], [0.0, 0.03, 11.45], [4.0, 13.8, 11.47], [6.02, 10.58, 11.57], [1.97, 10.58, 11.57], [1.74, 3.37, 11.78], [6.26, 3.37, 11.78], [0.0, 6.74, 11.88], [4.0, 4.8, 13.19], [2.26, 8.16, 13.29], [5.74, 8.16, 13.29], [5.97, 0.95, 13.49], [2.02, 0.95, 13.49], [0.0, 11.6, 13.62], [4.0, 11.52, 13.68], [0.0, 0.04, 14.13], [1.97, 10.37, 14.14], [2.03, 3.44, 14.14], [5.97, 3.44, 14.14], [6.03, 10.37, 14.14], [0.0, 6.89, 14.18], [4.0, 13.81, 14.18], [4.0, 6.88, 14.19], [0.0, 2.63, 15.07], [0.0, 9.02, 15.1], [6.26, 5.6, 15.1], [1.74, 5.6, 15.1], [4.0, 2.54, 15.13], [0.0, 13.61, 16.46], [5.74, 10.55, 16.49], [2.26, 10.55, 16.49], [4.0, 7.14, 16.49], [4.0, 13.53, 16.52], [0.0, 9.27, 17.4], [4.0, 9.26, 17.4], [0.0, 2.34, 17.4], [2.03, 5.79, 17.45], [1.97, 12.71, 17.45], [6.03, 12.71, 17.45], [5.97, 5.79, 17.45], [4.0, 2.26, 17.46], [0.0, 4.63, 17.91], [4.0, 4.55, 17.97], [6.02, 1.35, 18.1], [1.97, 1.35, 18.1], [1.74, 7.99, 18.3], [6.26, 7.99, 18.3], [0.0, 11.36, 18.4], [4.0, 9.41, 19.71], [2.26, 12.78, 19.81], [5.74, 12.78, 19.81], [5.97, 5.57, 20.02], [2.02, 5.57, 20.02], [0.0, 2.37, 20.15], [4.0, 2.29, 20.21], [0.0, 4.66, 20.66], [1.97, 1.14, 20.67], [2.03, 8.06, 20.67], [5.97, 8.06, 20.67], [6.03, 1.14, 20.67], [0.0, 11.51, 20.71], [4.0, 4.58, 20.71], [4.0, 11.5, 20.72], [0.0, 7.24, 21.6], [0.0, 13.63, 21.63], [6.26, 10.22, 21.63], [1.74, 10.22, 21.63], [4.0, 7.16, 21.66], [0.0, 4.38, 22.99], [4.0, 11.75, 23.02], [5.74, 1.32, 23.02], [2.26, 1.32, 23.02], [4.0, 4.3, 23.05], [0.0, 0.04, 23.93], [4.0, 0.03, 23.93], [0.0, 6.95, 23.93], [2.03, 10.4, 23.98], [1.97, 3.48, 23.98], [6.03, 3.48, 23.98], [5.97, 10.4, 23.98], [4.0, 6.88, 23.99], [0.0, 9.25, 24.44], [4.0, 9.17, 24.5], [6.02, 5.97, 24.63], [1.97, 5.97, 24.63], [1.74, 12.61, 24.83], [6.26, 12.61, 24.83], [0.0, 2.12, 24.93], [4.0, 0.18, 26.24], [2.26, 3.55, 26.34], [5.74, 3.55, 26.34], [6.02, 10.24, 26.52], [2.04, 10.24, 26.62], [7.95, 6.92, 26.73], [3.99, 6.92, 26.59], [0.03, 9.21, 27.06], [1.99, 5.75, 27.18], [2.09, 12.66, 27.16], [5.83, 12.68, 27.22], [5.95, 5.74, 27.27], [0.05, 2.22, 27.23], [4.05, 9.22, 27.22], [4.01, 2.28, 27.26], [7.97, 12.19, 27.97], [7.98, 4.4, 27.98], [6.25, 1.02, 28.18], [1.87, 0.99, 28.17], [3.93, 11.66, 28.38], [7.55, 9.29, 29.3], [5.68, 5.85, 29.74], [2.51, 5.92, 29.5], [4.19, 2.58, 29.55], [4.18, 8.5, 29.41], [0.02, 4.91, 30.2], [3.89, 4.5, 30.83], [0.03, 11.54, 30.15], [2.16, 1.03, 30.49], [2.48, 7.88, 30.84], [6.09, 8.15, 30.73], [6.09, 1.18, 30.55], [3.84, 11.46, 30.75], [0.12, 13.8, 30.96], [4.17, 13.76, 30.86], [6.03, 10.76, 31.02], [1.81, 10.16, 30.77], [1.68, 3.3, 30.78], [6.68, 3.37, 31.28], [0.25, 7.13, 31.04], [1.58, 2.07, 50.57], [4.14, 0.24, 49.64], [2.03, 4.87, 49.51], [5.35, 4.54, 49.32], [3.73, 5.52, 49.0], [5.51, 2.17, 48.87], [7.79, 5.55, 48.86], [1.61, 2.32, 48.86], [7.88, 3.2, 48.5], [3.41, 2.76, 48.19], [1.16, 0.56, 48.23], [6.15, 0.16, 47.61], [3.45, 5.65, 47.16], [0.15, 5.14, 46.63], [6.0, 2.78, 46.6], [1.46, 2.59, 46.24], [7.76, 3.39, 46.06], [1.82, 0.11, 45.92], [3.76, 3.62, 45.84], [5.82, 0.29, 45.77], [4.11, 1.11, 45.44], [7.54, 0.9, 45.2], [5.53, 5.47, 45.21], [2.24, 5.04, 44.51], [7.53, 3.57, 44.23], [4.32, 3.11, 43.55], [2.2, 0.78, 43.54], [5.67, 0.57, 43.29], [3.96, 1.38, 43.01], [5.98, 4.99, 42.87], [7.96, 1.62, 42.83], [1.99, 5.23, 42.69], [0.27, 6.04, 42.41], [3.74, 5.83, 42.16], [1.63, 3.49, 42.16], [6.41, 3.04, 41.47], [3.71, 1.57, 41.19], [0.5, 1.12, 40.5], [6.38, 5.71, 40.49], [1.85, 5.49, 40.24], [0.14, 6.3, 39.97], [2.16, 2.99, 39.82], [4.14, 6.55, 39.78], [6.16, 3.23, 39.64], [4.45, 4.04, 39.36], [7.92, 3.83, 39.11], [5.81, 1.5, 39.11], [2.59, 1.04, 38.42], [7.89, 6.5, 38.14], [4.62, 6.03, 37.4], [2.59, 3.66, 37.42], [6.02, 3.48, 37.18], [4.31, 4.29, 36.85], [6.32, 0.99, 36.82], [0.37, 4.56, 36.8], [2.37, 1.2, 36.59], [0.64, 2.01, 36.32], [4.11, 1.77, 36.01], [2.04, 6.37, 36.03], [6.78, 5.89, 35.47], [4.02, 4.38, 35.0], [0.96, 4.08, 34.5], [6.68, 1.74, 34.47], [2.19, 1.42, 34.14], [0.49, 2.33, 34.05], [2.45, 5.97, 33.66], [4.52, 2.41, 33.66], [6.44, 6.01, 33.68], [4.68, 13.8, 33.41], [0.05, 13.55, 33.02], [6.18, 4.27, 33.07], [0.37, 2.64, 32.28], [1.58, 8.99, 50.57], [4.14, 7.17, 49.64], [2.03, 11.79, 49.51], [5.35, 11.47, 49.32], [3.73, 12.44, 49.0], [5.51, 9.09, 48.87], [7.79, 12.48, 48.86], [1.61, 9.24, 48.86], [7.88, 10.12, 48.5], [3.41, 9.68, 48.19], [1.16, 7.49, 48.23], [6.15, 7.08, 47.61], [3.45, 12.58, 47.16], [0.15, 12.07, 46.63], [6.0, 9.7, 46.6], [1.46, 9.52, 46.24], [7.76, 10.32, 46.06], [1.82, 7.04, 45.92], [3.76, 10.55, 45.84], [5.82, 7.21, 45.77], [4.11, 8.03, 45.44], [7.54, 7.82, 45.2], [5.53, 12.4, 45.21], [2.24, 11.96, 44.51], [7.53, 10.5, 44.23], [4.32, 10.04, 43.55], [2.2, 7.71, 43.54], [5.67, 7.49, 43.29], [3.96, 8.3, 43.01], [5.98, 11.91, 42.87], [7.96, 8.54, 42.83], [1.99, 12.16, 42.69], [0.27, 12.97, 42.41], [3.74, 12.75, 42.16], [1.63, 10.42, 42.16], [6.41, 9.96, 41.47], [3.71, 8.5, 41.19], [0.5, 8.04, 40.5], [6.38, 12.63, 40.49], [1.85, 12.42, 40.24], [0.14, 13.23, 39.97], [2.16, 9.91, 39.82], [4.14, 13.47, 39.78], [6.16, 10.16, 39.64], [4.45, 10.97, 39.36], [7.92, 10.76, 39.11], [5.81, 8.42, 39.11], [2.59, 7.97, 38.42], [7.89, 13.42, 38.14], [4.6, 12.95, 37.39], [2.58, 10.62, 37.43], [6.02, 10.42, 37.18], [4.3, 11.2, 36.82], [6.32, 7.93, 36.8], [0.34, 11.46, 36.8], [2.38, 8.12, 36.58], [0.64, 8.92, 36.35], [4.12, 8.76, 36.06], [2.0, 13.32, 36.01], [6.72, 12.82, 35.47], [3.99, 11.33, 34.98], [0.94, 11.02, 34.54], [6.69, 8.7, 34.47], [2.23, 8.35, 34.25], [0.51, 9.25, 34.04], [2.36, 12.85, 33.69], [4.54, 9.28, 33.62], [6.37, 12.93, 33.68], [4.76, 6.86, 33.58], [0.11, 6.7, 33.06], [6.13, 11.22, 33.06], [0.59, 9.57, 32.3]], "relaxed_positions_A": [[3.99, 0.08, 7.03], [2.08, 3.5, 7.24], [5.92, 3.5, 7.26], [5.96, 10.29, 7.39], [2.04, 10.29, 7.4], [7.99, 7.03, 7.37], [3.99, 6.86, 7.44], [7.99, 9.31, 7.59], [1.93, 5.78, 7.57], [2.08, 12.67, 7.51], [5.91, 12.67, 7.5], [6.05, 5.79, 7.58], [7.99, 2.3, 7.43], [4.0, 9.17, 7.61], [4.0, 2.3, 7.45], [7.99, 12.01, 8.57], [0.01, 4.31, 8.7], [6.54, 0.8, 8.66], [1.45, 0.81, 8.66], [4.0, 11.92, 8.78], [7.99, 9.01, 9.92], [4.0, 2.48, 9.82], [5.74, 5.92, 9.94], [2.25, 5.92, 9.94], [4.0, 8.91, 9.96], [7.99, 4.65, 10.94], [3.99, 4.6, 10.85], [8.0, 11.59, 10.88], [2.04, 1.19, 10.91], [1.96, 8.09, 10.94], [6.03, 8.09, 10.94], [5.96, 1.19, 10.91], [4.0, 11.5, 11.03], [0.0, 0.03, 11.45], [4.0, 13.8, 11.47], [6.02, 10.58, 11.57], [1.97, 10.58, 11.57], [1.74, 3.37, 11.78], [6.26, 3.37, 11.78], [0.0, 6.74, 11.88], [4.0, 4.8, 13.19], [2.26, 8.16, 13.29], [5.74, 8.16, 13.29], [5.97, 0.95, 13.49], [2.02, 0.95, 13.49], [0.0, 11.6, 13.62], [4.0, 11.52, 13.68], [0.0, 0.04, 14.13], [1.97, 10.37, 14.14], [2.03, 3.44, 14.14], [5.97, 3.44, 14.14], [6.03, 10.37, 14.14], [0.0, 6.89, 14.18], [4.0, 13.81, 14.18], [4.0, 6.88, 14.19], [0.0, 2.63, 15.07], [0.0, 9.02, 15.1], [6.26, 5.6, 15.1], [1.74, 5.6, 15.1], [4.0, 2.54, 15.13], [0.0, 13.61, 16.46], [5.74, 10.55, 16.49], [2.26, 10.55, 16.49], [4.0, 7.14, 16.49], [4.0, 13.53, 16.52], [0.0, 9.27, 17.4], [4.0, 9.26, 17.4], [0.0, 2.34, 17.4], [2.03, 5.79, 17.45], [1.97, 12.71, 17.45], [6.03, 12.71, 17.45], [5.97, 5.79, 17.45], [4.0, 2.26, 17.46], [0.0, 4.63, 17.91], [4.0, 4.55, 17.97], [6.02, 1.35, 18.1], [1.97, 1.35, 18.1], [1.74, 7.99, 18.3], [6.26, 7.99, 18.3], [0.0, 11.36, 18.4], [4.0, 9.41, 19.71], [2.26, 12.78, 19.81], [5.74, 12.78, 19.81], [5.97, 5.57, 20.02], [2.02, 5.57, 20.02], [0.0, 2.37, 20.15], [4.0, 2.29, 20.21], [0.0, 4.66, 20.66], [1.97, 1.14, 20.67], [2.03, 8.06, 20.67], [5.97, 8.06, 20.67], [6.03, 1.14, 20.67], [0.0, 11.51, 20.71], [4.0, 4.58, 20.71], [4.0, 11.5, 20.72], [0.0, 7.24, 21.6], [0.0, 13.63, 21.63], [6.26, 10.22, 21.63], [1.74, 10.22, 21.63], [4.0, 7.16, 21.66], [0.0, 4.38, 22.99], [4.0, 11.75, 23.02], [5.74, 1.32, 23.02], [2.26, 1.32, 23.02], [4.0, 4.3, 23.05], [0.0, 0.04, 23.93], [4.0, 0.03, 23.93], [0.0, 6.95, 23.93], [2.03, 10.4, 23.98], [1.97, 3.48, 23.98], [6.03, 3.48, 23.98], [5.97, 10.4, 23.98], [4.0, 6.88, 23.99], [0.0, 9.25, 24.44], [4.0, 9.17, 24.5], [6.02, 5.97, 24.63], [1.97, 5.97, 24.63], [1.74, 12.61, 24.83], [6.26, 12.61, 24.83], [0.0, 2.12, 24.93], [4.0, 0.18, 26.24], [2.26, 3.55, 26.34], [5.74, 3.55, 26.34], [6.03, 10.23, 26.54], [2.05, 10.21, 26.62], [7.96, 6.91, 26.78], [4.01, 6.93, 26.58], [0.04, 9.2, 27.11], [2.02, 5.75, 27.2], [2.1, 12.64, 27.17], [5.83, 12.67, 27.23], [5.94, 5.73, 27.3], [0.05, 2.21, 27.23], [4.06, 9.22, 27.23], [4.01, 2.28, 27.28], [7.97, 12.24, 28.02], [8.0, 4.4, 27.98], [6.24, 1.03, 28.2], [1.87, 0.98, 28.15], [3.94, 11.65, 28.41], [7.58, 9.27, 29.36], [5.67, 5.83, 29.76], [2.5, 5.91, 29.53], [4.17, 2.6, 29.57], [4.18, 8.44, 29.4], [0.03, 4.89, 30.21], [3.89, 4.51, 30.89], [0.02, 11.56, 30.2], [2.13, 1.02, 30.48], [2.48, 7.89, 30.88], [6.07, 8.14, 30.76], [6.08, 1.18, 30.57], [3.85, 11.45, 30.8], [0.09, 13.82, 31.0], [4.15, 13.76, 30.84], [6.04, 10.73, 31.04], [1.82, 10.17, 30.78], [1.69, 3.29, 30.78], [6.69, 3.35, 31.29], [0.24, 7.13, 31.04], [1.57, 2.07, 50.61], [4.14, 0.24, 49.68], [2.02, 4.86, 49.55], [5.34, 4.54, 49.36], [3.72, 5.51, 49.04], [5.5, 2.17, 48.92], [7.79, 5.55, 48.9], [1.6, 2.31, 48.9], [7.87, 3.2, 48.54], [3.4, 2.75, 48.23], [1.15, 0.56, 48.27], [6.14, 0.15, 47.65], [3.45, 5.65, 47.2], [0.15, 5.14, 46.67], [6.0, 2.77, 46.64], [1.46, 2.59, 46.28], [7.76, 3.39, 46.1], [1.82, 0.11, 45.96], [3.75, 3.62, 45.88], [5.82, 0.28, 45.81], [4.11, 1.1, 45.49], [7.54, 0.89, 45.24], [5.52, 5.47, 45.25], [2.23, 5.04, 44.56], [7.53, 3.57, 44.28], [4.31, 3.11, 43.59], [2.2, 0.78, 43.58], [5.67, 0.57, 43.33], [3.95, 1.37, 43.06], [5.98, 4.99, 42.91], [7.95, 1.62, 42.87], [1.98, 5.23, 42.73], [0.27, 6.04, 42.46], [3.74, 5.83, 42.2], [1.63, 3.49, 42.2], [6.41, 3.04, 41.51], [3.71, 1.57, 41.23], [0.49, 1.11, 40.54], [6.38, 5.7, 40.54], [1.85, 5.49, 40.29], [0.13, 6.3, 40.01], [2.16, 2.99, 39.87], [4.13, 6.54, 39.82], [6.16, 3.23, 39.68], [4.44, 4.04, 39.41], [7.91, 3.83, 39.16], [5.81, 1.49, 39.15], [2.59, 1.04, 38.46], [7.89, 6.49, 38.18], [4.61, 6.05, 37.44], [2.6, 3.69, 37.47], [6.0, 3.49, 37.24], [4.31, 4.31, 36.88], [6.31, 0.99, 36.85], [0.37, 4.55, 36.82], [2.37, 1.18, 36.63], [0.65, 2.01, 36.37], [4.09, 1.79, 36.06], [2.05, 6.35, 36.07], [6.76, 5.87, 35.52], [4.04, 4.4, 35.04], [0.96, 4.08, 34.51], [6.67, 1.76, 34.51], [2.18, 1.41, 34.19], [0.48, 2.33, 34.07], [2.44, 5.99, 33.67], [4.53, 2.41, 33.69], [6.43, 5.98, 33.72], [4.7, 13.8, 33.44], [0.02, 13.56, 33.07], [6.19, 4.25, 33.09], [0.38, 2.59, 32.31], [1.57, 8.99, 50.61], [4.14, 7.16, 49.68], [2.02, 11.79, 49.55], [5.34, 11.46, 49.36], [3.72, 12.44, 49.04], [5.5, 9.09, 48.92], [7.79, 12.47, 48.9], [1.6, 9.24, 48.9], [7.87, 10.12, 48.54], [3.4, 9.68, 48.23], [1.15, 7.49, 48.27], [6.14, 7.08, 47.65], [3.45, 12.57, 47.2], [0.15, 12.06, 46.67], [6.0, 9.7, 46.64], [1.46, 9.51, 46.28], [7.76, 10.31, 46.1], [1.82, 7.03, 45.96], [3.75, 10.54, 45.88], [5.82, 7.21, 45.81], [4.11, 8.03, 45.49], [7.54, 7.82, 45.24], [5.52, 12.39, 45.25], [2.23, 11.96, 44.56], [7.53, 10.49, 44.28], [4.31, 10.03, 43.59], [2.2, 7.7, 43.58], [5.67, 7.49, 43.33], [3.95, 8.3, 43.06], [5.98, 11.91, 42.91], [7.95, 8.54, 42.87], [1.98, 12.15, 42.73], [0.27, 12.96, 42.46], [3.74, 12.75, 42.2], [1.63, 10.42, 42.2], [6.41, 9.96, 41.51], [3.71, 8.49, 41.23], [0.49, 8.04, 40.54], [6.38, 12.63, 40.54], [1.85, 12.41, 40.29], [0.13, 13.22, 40.01], [2.16, 9.91, 39.87], [4.13, 13.47, 39.82], [6.16, 10.15, 39.68], [4.44, 10.96, 39.41], [7.91, 10.75, 39.16], [5.81, 8.42, 39.15], [2.59, 7.96, 38.46], [7.89, 13.42, 38.18], [4.58, 12.97, 37.43], [2.58, 10.65, 37.47], [6.0, 10.43, 37.24], [4.29, 11.22, 36.86], [6.31, 7.93, 36.83], [0.33, 11.45, 36.83], [2.37, 8.1, 36.61], [0.64, 8.93, 36.4], [4.1, 8.76, 36.09], [2.01, 13.3, 36.05], [6.7, 12.8, 35.53], [4.01, 11.35, 35.01], [0.93, 11.02, 34.54], [6.68, 8.7, 34.51], [2.21, 8.35, 34.29], [0.49, 9.25, 34.06], [2.36, 12.85, 33.71], [4.54, 9.27, 33.62], [6.37, 12.9, 33.73], [4.76, 6.85, 33.61], [0.08, 6.69, 33.08], [6.14, 11.2, 33.1], [0.54, 9.52, 32.32]], "largest_force_eV_per_A": 0.071}, "notes_on_the_results": {"warnings": ["LaNbO₄'s bare levels, and so the dipole, are those of its partly filled plane, and may be far from a real surface's. So may the line-up, where the crystals hardly bond."]}, "run_times": ["structure search with the learned potential PET-MAD and D3 (304 atoms): 755 s on 16 vCPUs (AMD EPYC).", "r²SCAN+rVV10 potentials and edges of a bulk crystal in our DFT code, 2 runs (12 to 40 atoms): 7 to 21 s each on 16 vCPUs (AMD EPYC).", "HSE06 band edges of a bulk crystal in our DFT code (40 atoms): 12 s on 60 vCPUs (AMD EPYC).", "HSE06 band edges of a bulk crystal in our DFT code (12 atoms): 18 s on 16 vCPUs (Intel Xeon).", "r²SCAN+rVV10 relaxation of a slab in our DFT code, 5 runs (144 to 304 atoms): 118 to 2,718 s each on 16 vCPUs (AMD EPYC, Intel Xeon).", "r²SCAN+rVV10 single point of a slab in our DFT code, 2 runs (304 atoms): 407 to 537 s each on 60 vCPUs (Intel Xeon).", "r²SCAN+rVV10 single point of a slab in our DFT code, 3 runs (144 to 160 atoms): 104 to 178 s each on 16 vCPUs (AMD EPYC)."]}